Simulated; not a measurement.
{"series": "Local modes of Si_La–H_i in hexagonal La₂O₃, by charge", "what_changes": "the charge", "about": "These values are gathered from the members' own records, and the series may have further members that aren't given here. A pair of members is compared in the methods that have both. The methods disagree on it if two put it in opposite orders, each by more than any stated margin, and it's otherwise too close to tell if one is within that margin. Signs are counted likewise. A percentage is null where the mean size is within the margin. Agreement between methods doesn't show that they're right.", "quantities": [{"quantity": "the harmonic wavenumber of the highest local vibrational mode of the defect's light atoms and their neighbours, in cm⁻¹", "methods_and_checks": ["Plane-wave PAW DFT in VASP, by finite displacements, in cells of 64 to 224 sites. Each method relaxes the defect itself, on one fixed lattice. A mode counts as local only outside the host's phonon bands, so a defect with none may still vibrate faster than one whose mode lies in a gap between them. Another method's value is for the mode that is highest in r²SCAN, though it may not be that method's own highest. It's r²SCAN's value times their ratio, which may be from a smaller cell or fewer k-points. A small v is a vacancy. For modes of H, r²SCAN passed a check against 43 measured lines, mostly stretches, in Si, Ge, III–V and II–VI compounds and oxides. Taking the anharmonic fundamental where one is given, it was 3.3% off on average and 12% at worst, and its changes between defects in one host were 15% off, with the right sign in all 61 that were over 3%. Ten of those stretches have only a harmonic value, which was 5% too high on average. With the same anharmonic shifts, HSE06 was about 4% off (mostly too high), PBEsol 6% (mostly too low) and RPBE 3%."], "members": [{"member": "-2", "note": "In r²SCAN it lies 99% above the host's phonon bands. The light atom with the largest share is H (97%), which is nearest to La at 2.47 Å and La at 2.49 Å. Its form may be metastable in r²SCAN.", "r²SCAN": 1096.0, "HSE06": 1087.0, "PBEsol": 1027.0, "RPBE": 1053.0}, {"member": "0", "note": "In r²SCAN it lies 100% above the host's phonon bands. The light atom with the largest share is H (97%), which is nearest to La at 2.45 Å and La at 2.45 Å.", "r²SCAN": 1105.0, "HSE06": 1104.0, "RPBE": 1080.0}, {"member": "+2", "note": "In r²SCAN it lies 545% above the host's phonon bands. The light atom with the largest share is H (94%), which is nearest to O at 0.97 Å and La at 2.76 Å. It's sensitive to the cell's size.", "r²SCAN": 3561.0, "PBEsol": 3138.0, "RPBE": 3470.0}], "agreement": {"margin": 10.0, "all methods": {"on_each_member's_sign": {"agree": 3, "disagree": 0}, "on_each_pair's_order": {"agree": 2, "disagree": 0, "too_close_to_tell": 1}}, "RPBE against r²SCAN": {"on_each_member's_sign": {"agree": 3, "disagree": 0}, "on_each_pair's_order": {"agree": 2, "disagree": 0, "too_close_to_tell": 1}, "mean_difference": -53.0, "mean_absolute_difference_as_percent_of_the_mean_size": 2.8, "mean_absolute_difference_in_changes_between_members_as_percent_of_their_mean_size": 2.7}, "HSE06 against r²SCAN": {"on_each_member's_sign": {"agree": 2, "disagree": 0}, "on_each_pair's_order": {"agree": 0, "disagree": 0, "too_close_to_tell": 1}, "mean_difference": -5.0, "mean_absolute_difference_as_percent_of_the_mean_size": 0.5, "mean_absolute_difference_in_changes_between_members_as_percent_of_their_mean_size": null}, "PBEsol against r²SCAN": {"on_each_member's_sign": {"agree": 2, "disagree": 0}, "on_each_pair's_order": {"agree": 1, "disagree": 0}, "mean_difference": -246.0, "mean_absolute_difference_as_percent_of_the_mean_size": 10.6, "mean_absolute_difference_in_changes_between_members_as_percent_of_their_mean_size": 14.4}}}]}